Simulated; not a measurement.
{"formula": "SrScIn2", "space_group": "P4/mmm", "property": "orbital make-up of the electronic states", "method": {"name": "r²SCAN, with Löwdin's projections of the states", "program": "our DFT code", "known_error": "In our tests on 61 crystals, our DFT code and VASP agreed within 0.05 eV on a centre and 1 point on a share nine times in ten, but another choice of orbitals often changes a share by 10 to 60% of itself, and typically moves a centre by 0.1 eV, or by 0.3 for an early metal's d and 0.7 for a metal's p."}, "notes": ["Our DFT code projects the states on free atoms' orbitals, made orthogonal by Löwdin's method, and our own script averages over energy, so counts and shares are approximate.", "A shell's centre is the mean energy of the middle 80% of its filled states, over all its element's atoms, and its marks are the means around their 10% and 90% points. Its count includes its share of the bonds, so a formally empty shell has one too.", "Energies are from the Fermi level, and states are counted down to −17 eV. A shell may have gaps between its marks, so its centre is a mean and needn't be a level. Weight in a distant band can pull a mark far out, and the centre too.", "Densities of states are of both spins, and are converged to about 5%, except beside narrow peaks and in dips. Those at the Fermi level are averaged over about 0.1 eV, so beside a steep edge they take in its tail.", "The rest of the states lies in shells that aren't named, such as most elements' outer s, or in no orbital, as between the atoms. Most metals' empty p shells aren't projected on, so their neighbours' counts and shares take in part of that weight.", "The empty d shell of Sr is projected on for the shares, and not for the counts.", "The d shells of Sr and Sc are wide enough to take in part of the neighbours' states, so their weight in the filled states and at the Fermi level can be too high.", "These states are calculated without spin–orbit coupling, which would split In 5p."], "caution": "The crystal's structure or ground state is in some doubt; see the notes after the results.", "values": {"filled_shells": {"Sc 3d": {"electrons_per_atom": 1.8, "centre_eV": -1.26, "lower_mark_eV": -4.2, "upper_mark_eV": -0.3}, "In 5s": {"electrons_per_atom": 1.4, "centre_eV": -5.35, "lower_mark_eV": -7.0, "upper_mark_eV": -2.6}, "In 5p": {"electrons_per_atom": 2.6, "centre_eV": -1.77, "lower_mark_eV": -5.0, "upper_mark_eV": -0.5}}, "states_at_the_fermi_level_per_eV_per_atom": 0.38, "mean_states_per_eV_per_atom_in_ranges_from_the_fermi_level": {"−1.5 to 0 eV": 0.68, "−0.3 to 0 eV": 0.46, "0 to 0.3 eV": 0.39, "0 to 1.5 eV": 1.02}, "shares_at_the_fermi_level_percent": {"In 5p": 37, "Sc 3d": 33, "Sr 4d": 21, "In 5s": 5, "the rest": 4}, "states_at_the_fermi_level_per_eV_per_atom_of_its_element": {"Sc 3d": 0.49, "Sr 4d": 0.32, "In 5s": 0.038, "In 5p": 0.28}}, "structure": {"cell": {"a": 4.897, "c": 4.529}, "sites": [["Sc", "1a", 0, 0, 0], ["Sr", "1c", 0.5, 0.5, 0], ["In", "2e", 0, 0.5, 0.5]], "relaxed_in": "r²SCAN", "starting_structure": "a guess, made by putting other elements into a known structure and scaling its cell"}, "ground_state": {"method": "r²SCAN", "program": "our DFT code", "energy_above_hull_meV_per_atom": 197, "magnetic_order": "none"}, "notes_on_the_results": {"notes": ["Within 1.5 eV of the Fermi level the density of states, per eV and atom and averaged over about 0.1 eV, is highest (1.49) at +0.85 eV. Within 1.5 eV of the Fermi level it is lowest (0.35) at +0.05 eV.", "The remaining notes are on the crystal's structure and ground state.", "Started from a learned potential's guess instead, DFT relaxes the crystal into another form, with space group P4/mmm and 27.37 Å³ per atom, which is 6 meV per atom lower, and which the energy above the hull doesn't count."]}, "run_times": {"this_property": ["Our DFT code, r²SCAN single point with density of states, 2 runs (4 atoms, 392 k-points, 2,940-point k-mesh for the density of states): 15 s each on 4 vCPUs (AMD EPYC).", "Of these, the runs added for the analysis of the shells (methods run: r²SCAN) used 60 vCPU-seconds.", "Of these, the runs added for the analysis of the Fermi level (methods run: r²SCAN) used 60 vCPU-seconds.", "A calculation may also rest on runs that weren't added for it."]}}